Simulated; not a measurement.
{"formula": "CaLaPtSi3", "space_group": "Fmmm", "property": "plasma frequency and Fermi velocity", "method": {"name": "r²SCAN", "program": "The DFT code and BoltzTraP2 26.3.1", "known_error": "In our tests on 28 metals, its plasma frequencies missed the measured ones by 13% in the median and were mostly too high, most of all in the magnets Fe and FeSn, at 1.7 and 2.6 times the measured."}, "notes": ["BoltzTraP2 interpolated the bands from 942 irreducible k-points. The sums over the Fermi surface are at 300 K, without spin–orbit coupling. The plasma frequency is Drude's, unscreened. All electrons are taken to have one mean free path λ, which isn't calculated. Correlations that make electrons heavier are left out."], "structure": {"cell": {"a": 8.264, "b": 8.772, "c": 14.17}, "sites": [["Ca", "8f", 0.25, 0.25, 0.25], ["La", "8h", 0, 0.2522, 0], ["Pt", "8i", 0, 0, 0.1653], ["Si", "8i", 0, 0, 0.3317], ["Si", "16n", 0.2481, 0, 0.4156]], "relaxed_in": "r²SCAN", "starting_structure": "a guess, made by putting other elements into another crystal's structure, and relaxing or resizing it with learned potentials"}, "values": {"plasma_frequency_eV": 1.9, "rms_fermi_velocity_1e5_m_per_s": 3.8, "resistivity_times_mean_free_path_1e-16_ohm_m2": 56.1, "lowest_plasma_frequency_eV": 1.55, "highest_plasma_frequency_eV": 2.27, "resistivity_times_mean_free_path_along_best_axis_1e-16_ohm_m2": 41.3, "resistivity_times_mean_free_path_along_worst_axis_1e-16_ohm_m2": 91.2}, "ground_state": {"method": "r²SCAN", "program": "dft", "energy_above_hull_meV_per_atom": 0, "magnetic_order": "none"}, "notes_on_the_results": {"notes": ["The plasma frequency is 2.27 eV along a, 1.81 along c and 1.55 along b, with a root mean square of 1.90. On their own k-mesh, these sums have 0.21 states per eV and atom at the Fermi level.", "The resistivity times λ is 41.3 × 10⁻¹⁶ Ω m² along a, 54.8 along c and 91.2 along b, with a harmonic mean of 56.1."]}, "run_times": {"this_property": ["r²SCAN single point with band energies, 7 runs (12 atoms, 192 k-points): from 10 s (bands at 62 k-points) to 29 s (bands at 320 k-points) on 16 vCPUs (AMD EPYC), summing to 2.6 min.", "BoltzTraP2, band interpolation and Boltzmann transport, 4 runs (12 atoms, 5 bands): from 3 s (62 irreducible k-points) to 8 s (942 irreducible k-points) on 4 vCPUs (AMD EPYC), summing to 18 s.", "Together these used 43 vCPU-minutes."]}}